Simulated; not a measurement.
{"material": "P4/nbm BaAl₂Te₄(100) on I4₁/amd HfSiO₄(101)", "family": "junctions of semiconductors and insulators", "design": {"substrate": "HfSiO4", "film": "BaAl2Te4", "fit": 1}, "method": "One abrupt interface between two stoichiometric slabs in vacuum, at 0 K, with the film strained to the substrate. Indices are on the axes of each space group's standard setting. Each crystal was relaxed beforehand in r²SCAN+rVV10 in VASP. The learned potential PET-MAD ranked its faces and endings, and with D3 chose the arrangement, and but for magnetic metals and some other magnets set the film's thinning and inner displacements and each slab's far face, which DFT holds as they are. r²SCAN+rVV10 in our DFT code (PAW, 480 eV, dipole correction) relaxed up to 6 Å on each side of the interface, and the same atoms of each slab alone, for up to three pairs of endings. The values are those of the pair with the highest work of separation less the cost of its two cuts, which is the potential's less what the bare slabs gain in DFT. Band edges are those of the unstrained bulk crystals in HSE06, plus any spin–orbit shift from r²SCAN in VASP, lined up by the atoms' potentials in each slab's middle, and followed to the interface along any field there.", "check_against_measurements": {"summary": "The valence offsets were compared with published measurements on 103 pairs, whatever face was measured, and the conduction offsets on 40, many of them derived from measured gaps. They were 0.91 and 0.93 eV off (root mean square). Half of the valence offsets were within 0.38 eV, but 19 missed by over 1 eV, and the worst by 3.9 eV. Sorted afterwards, those with a face that is said to be made neutral by a partly filled plane, or with a warning of a field, did no better than predicting no change, and those with a gap of over 6 eV were about 1.2 eV off. The work and the dipole are unchecked. About a fifth of the library was added after this comparison: most of its magnets, ordered alloys and semimetals, every crystal of over 24 atoms, and those with Pr, Nd or a noble gas.", "properties": {"valence offset": {"bar": "missed, with a mean error in a change of 0.92 eV, against a bar of 0.35 and 1.76 for predicting no change", "least_change_taken_as_resolved": "0.95 eV"}, "conduction offset": {"bar": "missed, with a mean error in a change of 0.70 eV, against a bar of 0.35 and 1.42 for predicting no change", "least_change_taken_as_resolved": "0.95 eV"}}}, "warnings": ["Nothing tests how far the two crystals would react in time, or whether this interface could be grown. Other faces, endings or oxygen contents can give very different values."], "caution": "Some of these results are doubtful; see the notes after them.", "substrate": {"formula": "HfSiO4", "space_group": "I4_1/amd", "lattice_lengths_A": [6.557, 6.557, 5.963], "face": "(101)", "cells_in_the_ending": 1, "outer_planes_before_relaxing": "Hf, O₃ at 0.4 Å, SiO at 1.1 Å, SiO at 2.2 Å", "on_the_relaxed_bare_face": "each element's outermost atom lies at a depth of 0.0 Å for O, 0.2 Å for Hf and 0.8 Å for Si", "hse06_gap_eV": 7.29, "r2scan_rvv10_gap_without_spin_orbit_coupling_eV": 6.06, "spin_orbit_coupling_included": true, "bare_ionisation_energy_eV": 7.26, "bare_electron_affinity_eV": -0.03}, "film": {"formula": "BaAl2Te4", "space_group": "P4/nbm", "lattice_lengths_A": [8.543, 8.543, 6.718], "face": "(100)", "cells_in_the_ending": 1, "outer_planes_before_relaxing": "Te₂, BaAl₂ at 1.4 Å, Te₂ at 2.9 Å", "on_the_relaxed_bare_face": "each element's outermost atom lies at a depth of 0.0 Å for Te, 1.4 Å for Al and 1.6 Å for Ba", "note": "The lattice lengths are the unstrained crystal's, and the bare levels the strained film's.", "hse06_gap_eV": 2.01, "r2scan_rvv10_gap_without_spin_orbit_coupling_eV": 1.94, "spin_orbit_coupling_included": true, "bare_ionisation_energy_eV": 5.71, "bare_electron_affinity_eV": 3.7}, "fit": "1 cell of BaAl₂Te₄(100) on 2 of HfSiO₄(101), with [001] along [010], in 58.1 Å² and 155 atoms; the film is strained by +3.7% and −2.4% in the plane and −0.4% along its normal", "values": {"valence_offset_eV": 2.92, "conduction_offset_eV": -2.36, "work_of_separation_J_per_m2": 0.63, "shortest_distance_across_A": 2.65, "interface_dipole_eV": 1.37, "alignment": "straddling (type I), with the lower conduction edge in BaAl₂Te₄ and the higher valence edge in BaAl₂Te₄"}, "standard_errors": {}, "definitions": {"valence_offset_eV": "The film's valence edge less the substrate's.", "conduction_offset_eV": "The film's conduction edge less the substrate's.", "work_of_separation_J_per_m2": "The energy to part the interface into two relaxed slabs, with the film still strained.", "shortest_distance_across_A": "The shortest distance between an atom of the substrate and one of the film.", "interface_dipole_eV": "How far joining raises the film's levels against the substrate's, from where a common vacuum level puts them."}, "search": ["the learned potential PET-MAD, with D3's dispersion, relaxed 32 placings, and has a work of separation of 0.50 J/m² for this one", "HfSiO₄ ends, before relaxing and in one cell of its face, in Hf, O₃ at 0.4 Å, SiO at 1.1 Å, SiO at 2.2 Å", "BaAl₂Te₄ ends, before relaxing and in one cell of its face, in Te₂, BaAl₂ at 1.4 Å, Te₂ at 2.9 Å"], "other_endings": [], "bonding": "shortest distance across 2.65 Å (Ba–O, the film's atom first); contacts within 1.17 times their covalent radii and 0.7 Å of both atoms' shortest: Ba–O 3.4 per nm² at 2.65 Å, Te–Hf 3.4 per nm² at 2.92–3.13 Å, Ba–Si 1.7 per nm² at 3.30 Å", "structure": {"cell_A": [[-3.9, 5.271, 0.0], [-7.125, -5.271, 0.0], [0.0, 0.0, 56.0]], "symbols": "Hf O O O O Si Si O O O O Hf Hf O O O O Si Si O O O O Hf Hf O O O O Si Si O O O O Hf Hf O O O O Si Si O O O O Hf Hf O O O O Si Si O O O O Hf Hf O O O O Si Si O O O O Hf Hf O O O O Si Si O O O O Hf Hf O O O O Si Si O O O O Hf Hf O O O O Si Si O O O O Hf Hf O O O O Si Si O O O O Hf Te Te Ba Al Al Te Te Te Te Ba Al Al Te Te Te Te Ba Al Al Te Te Te Te Ba Al Al Te Te Te Te Ba Al Al Te Te", "substrate_atoms": 120, "positions_from_the_learned_potential_A": [[-8.14, -1.94, 6.78], [-9.51, -0.5, 6.61], [-7.16, -3.67, 6.61], [-2.64, 2.13, 7.07], [-6.58, -0.79, 7.43], [-5.23, 0.2, 7.35], [-2.56, 2.19, 8.65], [-8.35, -2.1, 8.79], [-5.11, 0.3, 9.03], [-3.82, 2.77, 9.46], [-2.38, 0.81, 9.46], [-6.82, -0.97, 9.74], [-4.12, 1.03, 10.82], [-7.16, -2.73, 11.17], [-8.61, -0.78, 11.17], [-5.86, -0.26, 11.43], [-2.65, 2.11, 11.92], [-8.47, -2.19, 11.94], [-5.72, -0.15, 13.04], [-4.41, 0.81, 13.06], [-8.34, -2.09, 13.55], [-1.51, 0.39, 13.84], [-3.97, 3.71, 13.84], [-2.96, 1.89, 14.14], [-7.33, -1.35, 15.25], [-3.27, 0.15, 15.55], [-4.71, 2.1, 15.55], [-1.96, 2.63, 15.84], [-5.88, -0.27, 16.33], [-4.58, 0.69, 16.35], [-8.94, -2.54, 17.45], [-7.64, -1.57, 17.47], [-4.44, 0.8, 17.96], [-3.12, 3.28, 18.25], [-1.68, 1.33, 18.25], [-6.19, -0.5, 18.56], [-3.43, 1.54, 19.66], [-6.5, -2.24, 19.97], [-7.94, -0.29, 19.97], [-5.18, 0.24, 20.25], [-1.98, 2.61, 20.74], [-7.8, -1.69, 20.76], [-5.04, 0.35, 21.86], [-3.74, 1.31, 21.88], [-7.67, -1.59, 22.37], [-0.85, 0.88, 22.63], [-3.31, 4.2, 22.63], [-2.28, 2.4, 22.98], [-6.69, -0.88, 24.04], [-2.57, 0.67, 24.37], [-4.04, 2.62, 24.37], [-8.4, -2.15, 24.71], [-5.16, 0.23, 25.03], [-3.84, 1.24, 25.18], [-8.27, -2.06, 26.36], [-6.92, -1.08, 26.28], [-3.8, 1.27, 26.77], [-9.51, -1.36, 27.08], [-7.99, -3.45, 27.1], [-5.43, 0.08, 27.06], [-6.52, 3.33, 6.78], [-3.99, -0.5, 6.61], [-5.54, 1.6, 6.61], [-8.15, 2.13, 7.07], [-1.06, -0.79, 7.43], [-10.75, 0.2, 7.35], [-4.17, -3.08, 8.65], [-2.84, -2.1, 8.79], [-6.72, -4.97, 9.03], [-5.44, -2.5, 9.46], [-7.89, 0.81, 9.46], [-1.31, -0.97, 9.74], [-5.74, -4.24, 10.82], [-5.55, 2.54, 11.17], [-3.1, -0.78, 11.17], [-0.35, -0.26, 11.43], [-8.17, 2.11, 11.92], [-2.96, -2.19, 11.94], [-4.11, 5.12, 13.04], [-6.03, -4.46, 13.06], [-2.82, -2.09, 13.55], [-7.02, 0.39, 13.84], [-5.58, -1.56, 13.84], [-4.58, -3.38, 14.14], [-1.82, -1.35, 15.25], [-8.78, 0.15, 15.55], [-6.33, -3.17, 15.55], [-3.57, -2.64, 15.84], [-4.27, 5.0, 16.33], [-6.19, -4.58, 16.35], [-3.43, -2.54, 17.45], [-2.13, -1.57, 17.47], [-6.05, -4.47, 17.96], [-4.74, -1.99, 18.25], [-7.19, 1.33, 18.25], [-0.68, -0.5, 18.56], [-5.04, -3.73, 19.66], [-4.88, 3.03, 19.97], [-2.43, -0.29, 19.97], [-6.8, -5.03, 20.25], [-7.49, 2.61, 20.74], [-2.29, -1.69, 20.76], [-6.66, -4.92, 21.86], [-5.35, -3.96, 21.88], [-2.17, -1.6, 22.39], [-6.35, 0.89, 22.64], [-4.91, -1.07, 22.63], [-3.89, -2.87, 23.0], [-1.18, -0.87, 24.08], [-8.07, 0.66, 24.35], [-5.64, -2.66, 24.33], [-2.95, -2.12, 24.85], [-10.68, 0.24, 24.99], [-9.36, 1.23, 25.15], [-2.77, -2.02, 26.52], [-5.32, 4.21, 26.41], [-5.37, -3.96, 26.73], [-3.94, -1.3, 27.42], [-6.38, 1.84, 27.26], [-10.88, 0.1, 27.07], [-8.62, 1.39, 49.39], [-2.01, 2.18, 49.39], [-3.37, -0.85, 47.78], [-6.93, -3.48, 48.05], [-8.88, -0.85, 48.02], [-6.72, -1.29, 46.56], [-3.91, 4.87, 46.56], [-7.47, 2.21, 45.11], [-3.16, 1.36, 45.11], [-6.93, -3.49, 43.69], [-3.36, -0.85, 43.69], [-5.32, 1.78, 43.68], [-5.53, -0.41, 42.26], [-5.1, 3.98, 42.26], [-8.67, 1.34, 40.87], [-1.97, 2.23, 40.86], [-3.37, -0.85, 39.43], [-6.93, -3.49, 39.43], [-8.88, -0.85, 39.44], [-6.72, -1.28, 38.0], [-3.91, 4.85, 38.0], [-7.47, 2.22, 36.61], [-3.16, 1.35, 36.61], [-6.93, -3.49, 35.18], [-3.36, -0.85, 35.18], [-5.32, 1.78, 35.17], [-5.49, -0.39, 33.71], [-5.15, 3.95, 33.71], [-8.61, 1.42, 32.41], [-1.97, 2.22, 32.42], [-3.42, -1.02, 30.7], [-6.92, -3.46, 31.02], [-8.81, -0.83, 31.11], [-6.73, -1.25, 29.63], [-4.0, 4.73, 29.93]], "relaxed_positions_A": [[-8.14, -1.94, 6.78], [-9.51, -0.5, 6.61], [-7.16, -3.67, 6.61], [-2.64, 2.13, 7.07], [-6.58, -0.79, 7.43], [-5.23, 0.2, 7.35], [-2.56, 2.19, 8.65], [-8.35, -2.1, 8.79], [-5.11, 0.3, 9.03], [-3.82, 2.77, 9.46], [-2.38, 0.81, 9.46], [-6.82, -0.97, 9.74], [-4.12, 1.03, 10.82], [-7.16, -2.73, 11.17], [-8.61, -0.78, 11.17], [-5.86, -0.26, 11.43], [-2.65, 2.11, 11.92], [-8.47, -2.19, 11.94], [-5.72, -0.15, 13.04], [-4.41, 0.81, 13.06], [-8.34, -2.09, 13.55], [-1.51, 0.39, 13.84], [-3.97, 3.71, 13.84], [-2.96, 1.89, 14.14], [-7.33, -1.35, 15.25], [-3.27, 0.15, 15.55], [-4.71, 2.1, 15.55], [-1.96, 2.63, 15.84], [-5.88, -0.27, 16.33], [-4.58, 0.69, 16.35], [-8.94, -2.54, 17.45], [-7.64, -1.57, 17.47], [-4.44, 0.8, 17.96], [-3.12, 3.28, 18.25], [-1.68, 1.33, 18.25], [-6.19, -0.5, 18.56], [-3.43, 1.54, 19.66], [-6.5, -2.24, 19.97], [-7.94, -0.29, 19.97], [-5.18, 0.24, 20.25], [-1.98, 2.61, 20.74], [-7.8, -1.69, 20.76], [-5.04, 0.35, 21.86], [-3.74, 1.31, 21.88], [-7.67, -1.6, 22.37], [-0.85, 0.88, 22.64], [-3.3, 4.2, 22.64], [-2.28, 2.39, 22.98], [-6.69, -0.88, 24.04], [-2.58, 0.65, 24.38], [-4.03, 2.61, 24.38], [-8.4, -2.16, 24.71], [-5.18, 0.24, 25.05], [-3.85, 1.22, 25.19], [-8.27, -2.06, 26.37], [-6.93, -1.06, 26.28], [-3.81, 1.25, 26.78], [-9.52, -1.37, 27.07], [-7.97, -3.45, 27.09], [-5.43, 0.05, 27.09], [-6.52, 3.33, 6.78], [-3.99, -0.5, 6.61], [-5.54, 1.6, 6.61], [-8.15, 2.13, 7.07], [-1.06, -0.79, 7.43], [-10.75, 0.2, 7.35], [-4.17, -3.08, 8.65], [-2.84, -2.1, 8.79], [-6.72, -4.97, 9.03], [-5.44, -2.5, 9.46], [-7.89, 0.81, 9.46], [-1.31, -0.97, 9.74], [-5.74, -4.24, 10.82], [-5.55, 2.54, 11.17], [-3.1, -0.78, 11.17], [-0.35, -0.26, 11.43], [-8.17, 2.11, 11.92], [-2.96, -2.19, 11.94], [-4.11, 5.12, 13.04], [-6.03, -4.46, 13.06], [-2.82, -2.09, 13.55], [-7.02, 0.39, 13.84], [-5.58, -1.56, 13.84], [-4.58, -3.38, 14.14], [-1.82, -1.35, 15.25], [-8.78, 0.15, 15.55], [-6.33, -3.17, 15.55], [-3.57, -2.64, 15.84], [-4.27, 5.0, 16.33], [-6.19, -4.58, 16.35], [-3.43, -2.54, 17.45], [-2.13, -1.57, 17.47], [-6.05, -4.47, 17.96], [-4.74, -1.99, 18.25], [-7.19, 1.33, 18.25], [-0.68, -0.5, 18.56], [-5.04, -3.73, 19.66], [-4.88, 3.03, 19.97], [-2.43, -0.29, 19.97], [-6.8, -5.03, 20.25], [-7.49, 2.61, 20.74], [-2.29, -1.69, 20.76], [-6.66, -4.92, 21.86], [-5.35, -3.96, 21.88], [-2.16, -1.6, 22.39], [-6.35, 0.89, 22.64], [-4.9, -1.07, 22.64], [-3.89, -2.88, 22.99], [-1.15, -0.86, 24.07], [-8.08, 0.66, 24.35], [-5.62, -2.66, 24.35], [-2.92, -2.17, 24.82], [-10.68, 0.25, 25.01], [-9.36, 1.22, 25.17], [-2.73, -2.04, 26.45], [-5.31, 4.21, 26.4], [-5.34, -3.96, 26.75], [-3.95, -1.37, 27.34], [-6.35, 1.88, 27.34], [-10.87, 0.09, 27.12], [-8.78, 1.52, 49.57], [-2.17, 2.32, 49.57], [-3.53, -0.71, 47.96], [-7.08, -3.35, 48.22], [-9.04, -0.71, 48.2], [-6.88, -1.16, 46.74], [-4.07, 5.0, 46.74], [-7.63, 2.34, 45.28], [-3.31, 1.5, 45.29], [-7.08, -3.35, 43.87], [-3.52, -0.71, 43.87], [-5.47, 1.92, 43.86], [-5.68, -0.27, 42.43], [-5.26, 4.11, 42.43], [-8.82, 1.48, 41.05], [-2.12, 2.36, 41.04], [-3.52, -0.71, 39.61], [-7.08, -3.35, 39.61], [-9.04, -0.71, 39.61], [-6.88, -1.14, 38.18], [-4.07, 4.99, 38.18], [-7.63, 2.35, 36.79], [-3.32, 1.49, 36.79], [-7.08, -3.35, 35.36], [-3.52, -0.71, 35.36], [-5.47, 1.92, 35.35], [-5.66, -0.26, 33.91], [-5.3, 4.09, 33.87], [-8.76, 1.56, 32.53], [-2.11, 2.37, 32.51], [-3.33, -2.47, 29.66], [-7.06, -3.26, 31.19], [-8.95, -0.69, 31.25], [-6.69, -0.96, 29.77], [-4.13, 4.95, 29.99]], "largest_force_eV_per_A": 0.053}, "notes_on_the_results": {"warnings": ["The joined cell has rearranged, moving an atom of Ba in BaAl₂Te₄ by 2.3 Å, and another search could end elsewhere."]}, "run_times": ["structure search with the learned potential PET-MAD and D3 (155 atoms): 531 s on 16 vCPUs (AMD EPYC).", "r²SCAN+rVV10 potentials and edges of a bulk crystal in our DFT code, 2 runs (12 to 14 atoms): 7 s each on 16 vCPUs (AMD EPYC).", "HSE06 band edges of a bulk crystal in our DFT code, 2 runs (12 to 14 atoms): 13 to 29 s each on 16 vCPUs (Intel Xeon).", "r²SCAN+rVV10 relaxation of a slab in our DFT code, 3 runs (35 to 155 atoms): 34 to 855 s each on 16 vCPUs (AMD EPYC, Intel Xeon).", "r²SCAN+rVV10 single point of a slab in our DFT code, 3 runs (35 to 155 atoms): 24 to 323 s each on 16 vCPUs (AMD EPYC, Intel Xeon)."]}